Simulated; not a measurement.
{"reaction": "Pt(CH3)2(cod) + SiF2 → Pt(SiF2CH3)(CH3)(cod)", "what": "Insertion in the gas: SiF2 inserts into the Pt–CH3 bond.", "abbreviations": {"cod": "1,5-cyclooctadiene, C8H12"}, "about": "One reaction of two uncharged molecules in the gas. The first is a precursor for atomic layer or chemical vapour deposition, a fragment of one or the product of its earlier exchanges, and the other a co-reactant, etchant, by-product or radical that it may meet. Such reactions run where doses overlap, and are only analogues of those on a surface. The reaction was listed by rule, so the same pair may react faster in another way, and its molecules may never have been made. Each is taken as a monomer, though some, such as BH3 and many of Al's, dimerise. Formulas show which atoms are joined, and no multiple bonds.", "method": {"program": "PySCF 2.15.1, in Gaussian basis sets with density fitting. Elements beyond Kr have scalar-relativistic core potentials, and lighter ones no relativity.", "search": "The learned potential OrbMol-v2 searched each molecule's shapes, conformers and spins. It sought the path from random guesses with the bonds half made, and by drawing the free molecules together, and followed each saddle down on both sides. Isomers of one complex are taken to interconvert freely.", "structures": "The lowest few forms of each molecule and the lowest path's saddles were relaxed in ωB97X-D3(BJ), in def2-TZVP with def2-SVP on C and H. So were that path's intermediates, and the reactants' complex and the deepest one where the potential binds them by over 34 kJ/mol, in one whole spin. That functional also gave the harmonic vibrations (by finite differences), the dipoles, the Mayer bond orders and the Hirshfeld charges, whose free atoms are spherical, spin-restricted Hartree–Fock ones.", "energies": "Single points on those structures in def2-TZVPD, with no counterpoise correction. ωB97M-V is the main method, and each molecule has the spin that is lowest in it. Open shells are unrestricted, and so is a singlet saddle, pair's complex or molecule with a partly filled d shell, where ωB97X-D3(BJ) finds that lower. Those states were tested for stability only in that functional, from which the others start. The d⁰ molecules of Cr, Ru and Os were tested too, unless a doubt says otherwise, but are taken as open shells only where all four functionals prefer that by 8 kJ/mol or more, since exact exchange favours it. Other singlet molecules are restricted and untested. r²SCAN has no exact exchange, and usually puts barriers too low. Spin–orbit coupling is left out, but for the levels of free O, OH and halogen atoms, which are from separate first-order PBE0 runs in our DFT code.", "thermal_terms": "Ideal gases at 1 bar, of rigid rotors with unscaled harmonic vibrations, each in one conformer. The entropy of modes under about 100 cm⁻¹ is damped by Grimme's formula. All the methods share these terms.", "rates": "Transition-state theory from the free reactants over each saddle, with Eckart's tunnelling. That is in series with their meeting, as hard spheres 5 Å across, and with the products' parting, by detailed balance with such a meeting (or for a single product, with its falling apart at kT/h). They're forward rates, in the limit of high pressure, with any complex in a steady state. An error of 10 kJ/mol changes one eightfold at 300 °C. The shared entropies' error can be tenfold too, and isn't in the spread."}, "known_errors": ["Against measurements on small molecules, ωB97M-V missed three of our five marks. Its reaction enthalpies are off by 7 kJ/mol on average (8%) in 27 cases with no transition metal, which passed, and by 20 (24%) in 14 with one, which missed. Its 16 rates of abstraction are off threefold on average, which passed. Its 12 other rates are off twentyfold, and their changes between like cases by 106%, which missed. The worst are its only two of transition metals: Ti(NMe2)4 with NH3 is ten million times too slow, for no known reason, and Fe(CO)4 with H2, which changes spin, 20,000 times too fast. Its 20 activation energies are off by 7 kJ/mol (42%), which missed. In that order CCSD(T), which lacks that Ti case, is off by 6%, 16%, elevenfold, eightfold and 21%. Four more cases have no calculated rate. Nearly all the rates are of silanes and germanes, and none is of Mo, W, Ru, Rh or Ir, nor of an exchange between centres, a silylation, an addition to an oxo or a transfer of O.", "In 47 random cases with a rate, most of them small, a separate search from other random starts gave one over ten times higher in 1 (2%), by 300,000 times, and over ten times lower in 2.", "DFT refines only the potential's lowest saddle for a stage, unless that fails. "], "molecules": {"Pt(CH3)2(cod)": {"spin": "singlet", "reacting_bonds": ["Pt–C 2.06 Å, order 0.93"], "charges_e": ["Pt +0.36"], "dipole_D": 3.82, "symmetry_number": 2}, "SiF2": {"spin": "singlet", "dipole_D": 1.09, "symmetry_number": 2}, "Pt(SiF2CH3)(CH3)(cod)": {"spin": "singlet", "reacting_bonds": ["Pt–Si 2.27 Å, order 0.97", "Si–C 1.86 Å, order 1.12"], "charges_e": ["Pt +0.24", "Si +0.33"], "dipole_D": 5.89, "symmetry_number": 1}}, "the_parted_bond_in_the_product": "Pt–C 3.55 Å, order 0.00", "reaction_enthalpy_at_298_K_kJ_mol": {"ωB97M-V": -248.9, "PW6B95-D3(BJ)": -256.0, "PBE0-D3(BJ)": -265.1, "r²SCAN-D4": -270.6, "range": "21.7 kJ/mol, 8% of their mean size", "signs": "agree"}, "of_which_zero_point_kJ_mol": 6.4, "reaction_entropy_at_298_K_J_mol_K": -165.3, "ωB97M-V_reaction_free_energy_at_1_bar_kJ_mol": {"100 °C": -186.5, "200 °C": -169.1, "300 °C": -151.8, "400 °C": -134.6}, "paths": [{"whole_spin": "singlet", "tries": 80, "path": "The lowest found. A lower one may exist.", "stages": [{"saddle_between": "the reactants' complex and the product, by descents in DFT", "imaginary_mode_cm-1": "224i", "enthalpy_over_the_free_reactants_at_298_K_kJ_mol": {"ωB97M-V": -25.0, "PW6B95-D3(BJ)": -35.5, "PBE0-D3(BJ)": -49.8, "r²SCAN-D4": -55.8, "range": "30.8 kJ/mol, 74% of their mean size", "signs": "agree"}, "of_which_zero_point_kJ_mol": 7.1, "entropy_at_298_K_J_mol_K": -183.0, "parting": ["Pt–C 2.29 Å, order 0.61"], "forming": ["Pt–Si 2.26 Å, order 0.96", "Si–C 2.42 Å, order 0.43"], "charge_on_the_first_reactants_atoms_e": 0.11, "structure_Å": "Pt 0.00 0.00 0.00; C 1.56 1.18 -1.19; H 2.60 0.82 -1.24; H 1.55 2.04 -0.51; H 1.26 1.56 -2.18; C -1.40 0.93 -1.23; H -1.30 0.67 -2.29; H -2.42 0.67 -0.90; H -1.27 2.02 -1.13; C -1.45 -0.27 1.51; H -2.45 -0.33 1.07; C -0.90 1.06 1.60; H -1.53 1.87 1.22; C 0.11 1.51 2.63; H -0.39 1.75 3.59; H 0.54 2.46 2.28; C 1.24 0.50 2.85; H 0.98 -0.21 3.65; H 2.14 1.03 3.20; C 1.61 -0.28 1.59; H 2.54 0.02 1.09; C 1.11 -1.53 1.29; H 1.71 -2.15 0.61; C 0.04 -2.27 2.06; H 0.50 -2.79 2.92; H -0.35 -3.05 1.39; C -1.13 -1.38 2.51; H -0.94 -0.94 3.50; H -2.03 -2.01 2.63; F 2.29 -1.70 -1.91; Si 0.83 -1.03 -1.84; F 0.57 -0.67 -3.38"}], "lowest_complexes_found": [{"what": "the reactants' complex", "enthalpy_over_the_free_reactants_at_298_K_kJ_mol": {"ωB97M-V": -45.9, "PW6B95-D3(BJ)": -59.3, "PBE0-D3(BJ)": -58.6, "r²SCAN-D4": -66.4, "range": "20.5 kJ/mol, 36% of their mean size", "signs": "agree"}, "entropy_at_298_K_J_mol_K": -166.9, "parting": ["Pt–C 2.06 Å, order 0.96"], "forming": ["Pt–Si 2.65 Å, order 0.62", "Si–C 3.15 Å, order 0.04"], "charge_on_the_first_reactants_atoms_e": 0.23}]}], "rates": {"°C": [100, 200, 300, 400], "log10_rate_constant_cm3_per_molecule_and_s": {"ωB97M-V": [-12.5, -13.2, -13.5, -13.8], "PW6B95-D3(BJ)": [-11.1, -12.0, -12.6, -13.0], "PBE0-D3(BJ)": [-9.7, -10.5, -11.3, -11.9], "r²SCAN-D4": [-9.5, -9.9, -10.7, -11.4], "range": [3.0, 3.3, 2.8, 2.4]}, "ωB97M-V_log10_chance_per_collision": [-3.0, -3.7, -4.1, -4.4], "ωB97M-V_limited_at_300_°C_by": "a saddle", "ωB97M-V_tunnelling_factor_at_the_highest_saddle": [1.0, 1.0, 1.0, 1.0]}, "doubts": ["A single product has to lose its energy in collisions, so at a reactor's low pressure the rate can be far lower, or the product may fall apart in another way.", "Some of these results are doubtful; see the notes after them."], "notes_on_the_results": {"doubts": ["Its highest saddle lies below the free reactants in electronic energy, where transition-state theory overstates the rate."]}, "run_times": ["search over shapes, conformers and spins, with the learned potential OrbMol-v2, 2 runs (29 to 32 atoms): 150 to 180 s each on 16 vCPUs (AMD EPYC).", "ωB97X-D3(BJ) relaxations and vibrations, and single points in four functionals, in PySCF (29 atoms): 2,460 s on 8 vCPUs (AMD EPYC).", "search over shapes, conformers and spins, with the learned potential OrbMol-v2 (3 atoms): 10 s on 4 vCPUs (AMD EPYC).", "ωB97X-D3(BJ) relaxations and vibrations, and single points in four functionals, in PySCF (3 atoms): 40 s on 4 vCPUs (AMD EPYC).", "ωB97X-D3(BJ) relaxations and vibrations, and single points in four functionals, in PySCF (32 atoms): 5,385 s on 16 vCPUs (AMD EPYC).", "search for a reaction's path, with the learned potential OrbMol-v2 (32 atoms): 1,754 s on 16 vCPUs (AMD EPYC).", "ωB97X-D3(BJ) single points along a path, and a saddle search from its top, in PySCF (32 atoms): 11,729 s on 16 vCPUs (AMD EPYC).", "ωB97X-D3(BJ) relaxation of a complex, its vibrations, and single points in four functionals, in PySCF (32 atoms): 4,269 s on 16 vCPUs (AMD EPYC)."]}